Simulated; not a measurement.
{"material": "Pa-3 PtP₂(100) on P4/nmm LaSF(001)", "family": "junctions of semiconductors and insulators", "design": {"substrate": "LaSF", "film": "PtP2", "fit": 1}, "method": "One abrupt interface between two stoichiometric slabs in vacuum, at 0 K, with the film strained to the substrate. Indices are on the axes of each space group's standard setting. Each crystal was relaxed beforehand in r²SCAN+rVV10 in VASP. The learned potential PET-MAD ranked its faces and endings, and with D3 chose the arrangement, and but for magnetic metals and some other magnets set the film's thinning and inner displacements and each slab's far face, which DFT holds as they are. r²SCAN+rVV10 in our DFT code (PAW, 480 eV, dipole correction) relaxed up to 6 Å on each side of the interface, and the same atoms of each slab alone, for up to three pairs of endings. The values are those of the pair with the highest work of separation less the cost of its two cuts, which is the potential's less what the bare slabs gain in DFT. Band edges are those of the unstrained bulk crystals in HSE06, plus any spin–orbit shift from r²SCAN in VASP, lined up by the atoms' potentials in each slab's middle, and followed to the interface along any field there.", "check_against_measurements": {"summary": "The valence offsets were compared with published measurements on 103 pairs, whatever face was measured, and the conduction offsets on 40, many of them derived from measured gaps. They were 0.91 and 0.93 eV off (root mean square). Half of the valence offsets were within 0.38 eV, but 19 missed by over 1 eV, and the worst by 3.9 eV. Sorted afterwards, those with a face that is said to be made neutral by a partly filled plane, or with a warning of a field, did no better than predicting no change, and those with a gap of over 6 eV were about 1.2 eV off. The work and the dipole are unchecked. About a fifth of the library was added after this comparison: most of its magnets, ordered alloys and semimetals, every crystal of over 24 atoms, and those with Pr, Nd or a noble gas.", "properties": {"valence offset": {"bar": "missed, with a mean error in a change of 0.92 eV, against a bar of 0.35 and 1.76 for predicting no change", "least_change_taken_as_resolved": "0.95 eV"}, "conduction offset": {"bar": "missed, with a mean error in a change of 0.70 eV, against a bar of 0.35 and 1.42 for predicting no change", "least_change_taken_as_resolved": "0.95 eV"}}}, "warnings": ["Nothing tests how far the two crystals would react in time, or whether this interface could be grown. Other faces, endings or oxygen contents can give very different values."], "caution": "Some of these results are doubtful; see the notes after them.", "substrate": {"formula": "LaSF", "space_group": "P4/nmm", "lattice_lengths_A": [4.039, 4.039, 6.932], "face": "(001)", "cells_in_the_ending": 1, "outer_planes_before_relaxing": "S, La at 0.8 Å, F₂ at 2.4 Å", "on_the_relaxed_bare_face": "each element's outermost atom lies at a depth of 0.0 Å for S, 0.9 Å for La and 2.5 Å for F", "hse06_gap_eV": 2.35, "r2scan_rvv10_gap_without_spin_orbit_coupling_eV": 1.82, "spin_orbit_coupling_included": true, "bare_ionisation_energy_eV": 7.01, "bare_electron_affinity_eV": 4.66}, "film": {"formula": "PtP2", "space_group": "Pa-3", "lattice_lengths_A": [5.713, 5.713, 5.713], "face": "(100)", "cells_in_the_ending": 1, "outer_planes_before_relaxing": "P₂, Pt₂ at 0.6 Å, P₂ at 1.3 Å, P₂ at 2.9 Å", "on_the_relaxed_bare_face": "each element's outermost atom lies at a depth of 0.0 Å for P and 0.7 Å for Pt", "note": "The lattice lengths are the unstrained crystal's, and the bare levels the strained film's.", "hse06_gap_eV": 1.76, "r2scan_rvv10_gap_without_spin_orbit_coupling_eV": 1.41, "spin_orbit_coupling_included": true, "bare_ionisation_energy_eV": 6.15, "bare_electron_affinity_eV": 4.39}, "fit": "1 cell of PtP₂(100) on 2 of LaSF(001), with [001] along [110], in 32.6 Å² and 84 atoms; the film is strained by +0.0% and +0.0% in the plane and +0.1% along its normal", "values": {"valence_offset_eV": 1.87, "conduction_offset_eV": 1.28, "work_of_separation_J_per_m2": 1.46, "shortest_distance_across_A": 2.6, "interface_dipole_eV": 1.0, "alignment": "staggered (type II), with the lower conduction edge in LaSF and the higher valence edge in PtP₂"}, "standard_errors": {}, "definitions": {"valence_offset_eV": "The film's valence edge less the substrate's.", "conduction_offset_eV": "The film's conduction edge less the substrate's.", "work_of_separation_J_per_m2": "The energy to part the interface into two relaxed slabs, with the film still strained.", "shortest_distance_across_A": "The shortest distance between an atom of the substrate and one of the film.", "interface_dipole_eV": "How far joining raises the film's levels against the substrate's, from where a common vacuum level puts them."}, "search": ["the learned potential PET-MAD, with D3's dispersion, relaxed 32 placings, and has a work of separation of 1.41 J/m² for this one", "LaSF ends, before relaxing and in one cell of its face, in S, La at 0.8 Å, F₂ at 2.4 Å", "PtP₂ ends, before relaxing and in one cell of its face, in P₂, Pt₂ at 0.6 Å, P₂ at 1.3 Å, P₂ at 2.9 Å"], "other_endings": [], "bonding": "shortest distance across 2.60 Å (Pt–S, the film's atom first); contacts within 1.17 times their covalent radii and 0.7 Å of both atoms' shortest: Pt–S 6.1 per nm² at 2.60 Å, P–La 6.1 per nm² at 2.94 Å", "structure": {"cell_A": [[4.039, 4.039, 0.0], [-4.039, 4.039, 0.0], [0.0, 0.0, 56.0]], "symbols": "S La F F La S S La F F La S S La F F La S S La F F La S S La F F La S S La F F La S P P Pt Pt P P P P Pt Pt P P P P Pt Pt P P P P Pt Pt P P P P Pt Pt P P P P Pt Pt P P P P Pt Pt P P P P Pt Pt P P", "substrate_atoms": 36, "positions_from_the_learned_potential_A": [[-2.02, 4.04, 7.0], [0.0, 2.01, 7.89], [-4.03, 4.03, 9.51], [-2.02, 6.05, 9.51], [-2.02, 4.04, 11.12], [0.0, 2.02, 11.94], [-2.02, 4.04, 14.04], [0.0, 2.02, 14.87], [0.0, 0.0, 16.46], [2.02, 2.02, 16.46], [-2.02, 4.04, 18.05], [0.0, 2.02, 18.87], [-2.02, 4.04, 20.98], [-0.0, 2.02, 21.77], [0.0, 8.07, 23.45], [-2.02, 6.06, 23.44], [-2.02, 4.05, 24.98], [-0.1, 2.13, 25.97], [2.02, 4.04, 7.0], [0.0, 6.05, 7.89], [0.01, 4.03, 9.51], [2.02, 6.05, 9.51], [2.02, 4.04, 11.12], [0.0, 6.06, 11.94], [2.02, 4.04, 14.04], [0.0, 6.06, 14.87], [0.0, 4.04, 16.46], [2.02, 6.06, 16.46], [2.02, 4.04, 18.05], [0.0, 6.06, 18.87], [2.02, 4.04, 20.98], [0.0, 6.05, 21.77], [0.0, 4.03, 23.41], [2.02, 6.06, 23.41], [2.03, 4.03, 24.98], [0.11, 5.95, 25.97], [0.66, 5.74, 49.0], [-0.32, 2.68, 49.0], [1.65, 3.73, 48.32], [-2.33, 3.67, 48.32], [-1.23, 5.73, 47.9], [-0.33, 0.8, 47.9], [-2.36, 2.8, 46.18], [0.78, 3.69, 46.17], [-0.34, 1.67, 45.56], [-0.34, 5.72, 45.56], [-2.36, 4.6, 44.96], [2.58, 3.7, 44.96], [0.55, 5.72, 43.35], [-0.34, 2.57, 43.35], [1.68, 3.7, 42.72], [-2.36, 3.7, 42.72], [-1.22, 5.72, 42.09], [-0.33, 0.79, 42.09], [-2.35, 2.81, 40.49], [0.8, 3.7, 40.49], [-0.33, 1.68, 39.86], [-0.34, 5.72, 39.86], [-2.36, 4.59, 39.24], [2.57, 3.7, 39.23], [0.55, 5.72, 37.63], [-0.34, 2.57, 37.63], [1.68, 3.7, 37.0], [-2.36, 3.7, 37.0], [-1.22, 5.72, 36.37], [-0.33, 0.79, 36.37], [-2.35, 2.81, 34.77], [0.8, 3.7, 34.77], [-0.33, 1.68, 34.14], [-0.34, 5.72, 34.14], [-2.36, 4.59, 33.52], [2.57, 3.7, 33.51], [0.56, 5.72, 31.92], [-0.34, 2.58, 31.92], [1.68, 3.7, 31.3], [-2.36, 3.69, 31.3], [-1.22, 5.71, 30.67], [-0.34, 0.8, 30.67], [-2.36, 2.78, 29.08], [0.77, 3.7, 29.08], [-0.34, 1.63, 28.49], [-0.39, 5.72, 28.5], [-2.36, 4.56, 27.88], [2.54, 3.7, 27.88]], "relaxed_positions_A": [[-2.02, 4.04, 7.0], [0.0, 2.01, 7.89], [-4.03, 4.03, 9.51], [-2.02, 6.05, 9.51], [-2.02, 4.04, 11.12], [0.0, 2.02, 11.94], [-2.02, 4.04, 14.04], [0.0, 2.02, 14.87], [0.0, 0.0, 16.46], [2.02, 2.02, 16.46], [-2.02, 4.04, 18.05], [0.0, 2.02, 18.87], [-2.02, 4.04, 20.98], [-0.01, 2.02, 21.79], [0.0, 8.07, 23.42], [-2.02, 6.06, 23.42], [-2.03, 4.06, 24.97], [-0.09, 2.13, 25.95], [2.02, 4.04, 7.0], [0.0, 6.05, 7.89], [0.01, 4.03, 9.51], [2.02, 6.05, 9.51], [2.02, 4.04, 11.12], [0.0, 6.06, 11.94], [2.02, 4.04, 14.04], [0.0, 6.06, 14.87], [0.0, 4.04, 16.46], [2.02, 6.06, 16.46], [2.02, 4.04, 18.05], [0.0, 6.06, 18.87], [2.02, 4.04, 20.98], [0.0, 6.05, 21.79], [-0.0, 4.03, 23.39], [2.01, 6.06, 23.39], [2.04, 4.03, 24.97], [0.11, 5.97, 25.95], [0.67, 5.75, 49.0], [-0.31, 2.69, 49.0], [1.66, 3.74, 48.32], [-2.32, 3.68, 48.32], [-1.22, 5.74, 47.9], [-0.32, 0.8, 47.9], [-2.36, 2.8, 46.18], [0.79, 3.7, 46.18], [-0.33, 1.68, 45.57], [-0.34, 5.72, 45.57], [-2.35, 4.61, 44.96], [2.59, 3.7, 44.96], [0.56, 5.73, 43.35], [-0.33, 2.57, 43.35], [1.69, 3.71, 42.73], [-2.35, 3.71, 42.73], [-1.22, 5.73, 42.1], [-0.33, 0.8, 42.09], [-2.35, 2.82, 40.5], [0.8, 3.71, 40.49], [-0.33, 1.69, 39.87], [-0.33, 5.73, 39.87], [-2.35, 4.59, 39.24], [2.58, 3.71, 39.24], [0.56, 5.73, 37.63], [-0.33, 2.57, 37.63], [1.69, 3.71, 37.01], [-2.35, 3.71, 37.0], [-1.22, 5.73, 36.38], [-0.33, 0.8, 36.37], [-2.35, 2.82, 34.77], [0.8, 3.71, 34.77], [-0.33, 1.69, 34.14], [-0.33, 5.73, 34.15], [-2.35, 4.59, 33.52], [2.58, 3.71, 33.52], [0.56, 5.72, 31.92], [-0.33, 2.58, 31.92], [1.68, 3.7, 31.29], [-2.35, 3.7, 31.29], [-1.22, 5.72, 30.66], [-0.34, 0.8, 30.66], [-2.36, 2.79, 29.06], [0.77, 3.7, 29.06], [-0.33, 1.63, 28.49], [-0.39, 5.73, 28.49], [-2.34, 4.56, 27.86], [2.55, 3.71, 27.86]], "largest_force_eV_per_A": 0.042}, "notes_on_the_results": {"warnings": ["Alone, the slab of PtP₂ has states deep in its gap, as a face that isn't fully reconstructed does. Its bare levels, the dipole and the work may therefore be far from a real surface's, and so may the line-up where the crystals hardly bond."]}, "run_times": ["structure search with the learned potential PET-MAD and D3 (84 atoms): 176 s on 16 vCPUs (AMD EPYC).", "r²SCAN+rVV10 potentials and edges of a bulk crystal in our DFT code, 2 runs (6 to 12 atoms): 4 to 9 s each on 16 vCPUs (AMD EPYC, Intel Xeon).", "HSE06 band edges of a bulk crystal in our DFT code, 2 runs (6 to 12 atoms): 7 to 19 s each on 16 vCPUs (AMD EPYC, Intel Xeon).", "r²SCAN+rVV10 relaxation of a slab in our DFT code, 3 runs (36 to 84 atoms): 31 to 163 s each on 16 vCPUs (AMD EPYC).", "r²SCAN+rVV10 single point of a slab in our DFT code, 3 runs (36 to 84 atoms): 23 to 125 s each on 16 vCPUs (Intel Xeon)."]}